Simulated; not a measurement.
{"formula": "Sc2VC2", "space_group": "C2/c", "property": "plasma frequency and Fermi velocity", "method": {"name": "r²SCAN", "program": "The DFT code and BoltzTraP2 26.3.1", "known_error": "In our tests on 28 metals, its plasma frequencies missed the measured ones by 13% in the median and were mostly too high, most of all in the magnets Fe and FeSn, at 1.7 and 2.6 times the measured."}, "notes": ["BoltzTraP2 interpolated the bands from 3575 irreducible k-points. The sums over the Fermi surface are at 300 K, without spin–orbit coupling. The plasma frequency is Drude's, unscreened. All electrons are taken to have one mean free path λ, which isn't calculated. Correlations that make electrons heavier are left out."], "values": {"plasma_frequency_eV": 2.52, "rms_fermi_velocity_1e5_m_per_s": 2.74, "resistivity_times_mean_free_path_1e-16_ohm_m2": 22.2, "lowest_plasma_frequency_eV": 2.21, "highest_plasma_frequency_eV": 3.02, "resistivity_times_mean_free_path_along_best_axis_1e-16_ohm_m2": 16.0, "resistivity_times_mean_free_path_along_worst_axis_1e-16_ohm_m2": 28.2}, "structure": {"cell": {"a": 5.406, "b": 9.756, "c": 5.384, "beta": 107.02}, "sites": [["Sc", "4e", 0, 0.0808, 0.25], ["Sc", "4e", 0, 0.7588, 0.25], ["V", "4e", 0, 0.4536, 0.25], ["C", "8f", 0.223, 0.4207, 0.0002]], "relaxed_in": "r²SCAN", "starting_structure": "a guess, made by putting other elements into another crystal's structure, and relaxing or resizing it with learned potentials"}, "ground_state": {"method": "r²SCAN", "program": "dft", "energy_above_hull_meV_per_atom": 0, "magnetic_order": "none"}, "notes_on_the_results": {"notes": ["The plasma frequency is 3.02 eV at 19° from the normal to the bc plane, 2.24 at 19° from c and 2.21 along b, with a root mean square of 2.52. On their own k-mesh, these sums have 0.44 states per eV and atom at the Fermi level.", "The resistivity times λ is 16.0 × 10⁻¹⁶ Ω m² at 17° from the normal to the bc plane, 26.8 at 17° from c and 28.2 along b, with a harmonic mean of 22.2."]}, "run_times": {"this_property": ["r²SCAN single point with band energies, 8 runs (10 atoms, 320 k-points): from 9 s (bands at 165 k-points) to 27 s (bands at 1,787 k-points) on 16 vCPUs (AMD EPYC), summing to 2.3 min.", "BoltzTraP2, band interpolation and Boltzmann transport, 3 runs (10 atoms): from 3 s (5 bands, 424 irreducible k-points) to 6 s (5 bands, 1,241 irreducible k-points) on 4 vCPUs (AMD EPYC), summing to 13 s.", "BoltzTraP2, band interpolation and Boltzmann transport (10 atoms, 5 bands, 3,575 irreducible k-points): 83 s on 32 vCPUs (AMD EPYC).", "Together these used 82 vCPU-minutes."]}}